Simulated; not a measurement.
{"material": "R-3 Zn₂SiO₄(11-20) on R-3 ZnTiO₃(10-14)", "family": "junctions of semiconductors and insulators", "design": {"substrate": "ZnTiO3", "film": "Zn2SiO4", "fit": 1}, "method": "One abrupt interface between two stoichiometric slabs in vacuum, at 0 K, with the film strained to the substrate. Indices are on the axes of each space group's standard setting. Each crystal was relaxed beforehand in r²SCAN+rVV10 in VASP. The learned potential PET-MAD ranked its faces and endings, and with D3 chose the arrangement, and but for magnetic metals and some other magnets set the film's thinning and inner displacements and each slab's far face, which DFT holds as they are. r²SCAN+rVV10 in our DFT code (PAW, 480 eV, dipole correction) relaxed up to 6 Å on each side of the interface, and the same atoms of each slab alone, for up to three pairs of endings. The values are those of the pair with the highest work of separation less the cost of its two cuts, which is the potential's less what the bare slabs gain in DFT. Band edges are those of the unstrained bulk crystals in HSE06, plus any spin–orbit shift from r²SCAN in VASP, lined up by the atoms' potentials in each slab's middle, and followed to the interface along any field there.", "check_against_measurements": {"summary": "The valence offsets were compared with published measurements on 103 pairs, whatever face was measured, and the conduction offsets on 40, many of them derived from measured gaps. They were 0.91 and 0.93 eV off (root mean square). Half of the valence offsets were within 0.38 eV, but 19 missed by over 1 eV, and the worst by 3.9 eV. Sorted afterwards, those with a face that is said to be made neutral by a partly filled plane, or with a warning of a field, did no better than predicting no change, and those with a gap of over 6 eV were about 1.2 eV off. The work and the dipole are unchecked. About a fifth of the library was added after this comparison: most of its magnets, ordered alloys and semimetals, every crystal of over 24 atoms, and those with Pr, Nd or a noble gas.", "properties": {"valence offset": {"bar": "missed, with a mean error in a change of 0.92 eV, against a bar of 0.35 and 1.76 for predicting no change", "least_change_taken_as_resolved": "0.95 eV"}, "conduction offset": {"bar": "missed, with a mean error in a change of 0.70 eV, against a bar of 0.35 and 1.42 for predicting no change", "least_change_taken_as_resolved": "0.95 eV"}}}, "known_limit": "Our DFT code often warns that a k-mesh, which is shifted off Γ, lacks the crystal's symmetry. For 107 bulk crystals with that warning, the HSE06 gaps were within 0.1 eV of VASP's. Its effect on the slabs is untested.", "warnings": ["Only those faces of Zn₂SiO₄ that have small cells were tried, so it may have one of lower energy.", "Nothing tests how far the two crystals would react in time, or whether this interface could be grown. Other faces, endings or oxygen contents can give very different values."], "caution": "Some of these results are doubtful; see the notes after them.", "substrate": {"formula": "ZnTiO3", "space_group": "R-3", "lattice_lengths_A": [5.069, 5.069, 13.822], "face": "(10-14)", "cells_in_the_ending": 1, "outer_planes_before_relaxing": "O, O₂ at 0.7 Å, ZnTi at 1.1 Å, ZnTi at 1.5 Å (the cut goes through a plane of O₂, and leaves it partly filled, with O)", "on_the_relaxed_bare_face": "each element's outermost atom lies at a depth of 0.0 Å for O, 1.0 Å for Ti and 1.1 Å for Zn", "hse06_gap_eV": 4.76, "r2scan_rvv10_gap_without_spin_orbit_coupling_eV": 3.45, "spin_orbit_coupling_included": true, "bare_ionisation_energy_eV": 8.35, "bare_electron_affinity_eV": 3.59}, "film": {"formula": "Zn2SiO4", "space_group": "R-3", "lattice_lengths_A": [13.916, 13.916, 9.281], "face": "(11-20)", "cells_in_the_ending": 1, "outer_planes_before_relaxing": "O, O₂ at 0.4 Å, Zn₂Si at 1.2 Å, Zn₂Si at 1.6 Å", "on_the_relaxed_bare_face": "each element's outermost atom lies at a depth of 0.0 Å for O, 0.8 Å for Si and 1.1 Å for Zn", "note": "The lattice lengths are the unstrained crystal's, and the bare levels the strained film's.", "hse06_gap_eV": 4.85, "r2scan_rvv10_gap_without_spin_orbit_coupling_eV": 3.43, "spin_orbit_coupling_included": true, "bare_ionisation_energy_eV": 9.19, "bare_electron_affinity_eV": 4.33}, "fit": "1 cell of Zn₂SiO₄(11-20) on 2 of ZnTiO₃(10-14), with [1-10-1] along [3-2-1-1], in 75.5 Å² and 266 atoms; the film is strained by +4.8% and −3.4% in the plane and −1.2% along its normal", "values": {"valence_offset_eV": -0.26, "conduction_offset_eV": -0.17, "work_of_separation_J_per_m2": 1.57, "shortest_distance_across_A": 1.9, "interface_dipole_eV": 0.57, "alignment": "staggered (type II), with the lower conduction edge in Zn₂SiO₄ and the higher valence edge in ZnTiO₃"}, "standard_errors": {}, "definitions": {"valence_offset_eV": "The film's valence edge less the substrate's.", "conduction_offset_eV": "The film's conduction edge less the substrate's.", "work_of_separation_J_per_m2": "The energy to part the interface into two relaxed slabs, with the film still strained.", "shortest_distance_across_A": "The shortest distance between an atom of the substrate and one of the film.", "interface_dipole_eV": "How far joining raises the film's levels against the substrate's, from where a common vacuum level puts them."}, "search": ["the learned potential PET-MAD, with D3's dispersion, relaxed 32 placings, and has a work of separation of 1.56 J/m² for this one", "ZnTiO₃ ends, before relaxing and in one cell of its face, in O, O₂ at 0.7 Å, ZnTi at 1.1 Å, ZnTi at 1.5 Å (the cut goes through a plane of O₂, and leaves it partly filled, with O)", "Zn₂SiO₄ ends, before relaxing and in one cell of its face, in O, O₂ at 0.4 Å, Zn₂Si at 1.2 Å, Zn₂Si at 1.6 Å"], "other_endings": [], "bonding": "shortest distance across 1.90 Å (Zn–O, the film's atom first); contacts within 1.17 times their covalent radii and 0.7 Å of both atoms' shortest: Zn–O 5.3 per nm² at 1.90–2.04 Å, O–Ti 1.3 per nm² at 1.93 Å, O–Zn 4.0 per nm² at 2.01–2.09 Å", "structure": {"cell_A": [[5.069, 7.449, 0.0], [-5.069, 7.449, 0.0], [0.0, 0.0, 53.76]], "symbols": "O O O Ti Zn Zn Ti O O O O O O Ti Zn Zn Ti O O O O O O Ti Zn Zn Ti O O O O O O Ti Zn Zn Ti O O O O O O Ti Zn Zn Ti O O O O O O Ti Zn Zn Ti O O O O O O Ti Zn Zn Ti O O O O O O Ti Zn Zn Ti O O O O O O Ti Zn Zn Ti O O O O O O Ti Zn Zn Ti O O O O O O Ti Zn Zn Ti O O O O O O Ti Zn Zn Ti O O O O O O Ti Zn Zn Ti O O O O O O Ti Zn Zn Ti O O O O O O Zn Zn Si Zn Si Zn O O O O O O O O O Zn Zn Si Si Zn Zn O O O O O O O O O Zn Si Zn Si Zn Zn O O O O O O Zn Zn Si Zn Si Zn O O O O O O O O O Zn Zn Si Si Zn Zn O O O O O O O O O Zn Si Zn Si Zn Zn O O O O O O Zn Zn Si Zn Si Zn O O O O O O O O O Zn Zn Si Si Zn Zn O O O O O O O O O Zn Si Zn Si Zn Zn O O O", "substrate_atoms": 140, "positions_from_the_learned_potential_A": [[-1.58, 7.52, 7.22], [-0.71, 12.28, 7.91], [0.75, 1.16, 7.91], [-0.25, 6.61, 8.18], [-0.13, 2.86, 8.38], [2.59, 4.57, 8.77], [-2.69, 8.11, 8.52], [1.58, 6.26, 8.73], [-1.97, 9.9, 8.92], [3.99, 7.14, 9.72], [0.97, 3.59, 9.88], [-3.29, 8.34, 10.59], [-1.72, 11.97, 10.7], [-2.57, 10.03, 10.89], [2.51, 6.35, 11.01], [-0.04, 0.45, 11.27], [-0.02, 4.13, 11.38], [-0.88, 9.69, 11.61], [0.7, 5.84, 11.68], [1.53, 3.18, 12.4], [3.52, 7.0, 12.6], [-0.7, 11.81, 13.31], [-4.22, 7.95, 13.35], [0.0, 6.08, 13.62], [0.0, 2.29, 13.7], [2.53, 3.91, 14.01], [-2.53, 7.57, 14.09], [1.68, 5.7, 14.36], [-1.83, 9.29, 14.4], [4.09, 6.65, 15.11], [0.98, 3.0, 15.31], [-3.23, 7.81, 16.03], [-1.68, 11.4, 16.06], [-2.53, 9.53, 16.34], [2.53, 5.74, 16.41], [-0.0, 7.36, 16.73], [0.0, 3.57, 16.8], [-0.85, 9.15, 17.08], [0.7, 5.29, 17.11], [1.55, 2.65, 17.83], [3.52, 6.45, 18.03], [-0.7, 11.26, 18.74], [0.85, 7.4, 18.78], [-0.0, 5.53, 19.05], [0.0, 1.74, 19.13], [-2.53, 10.81, 19.44], [2.53, 7.02, 19.52], [1.68, 5.15, 19.8], [-1.83, 8.74, 19.83], [4.08, 6.11, 20.53], [0.99, 2.45, 20.72], [1.8, 7.25, 21.49], [-1.66, 10.89, 21.49], [-2.51, 8.99, 21.73], [2.52, 5.2, 21.85], [-0.04, 6.79, 22.18], [0.02, 3.0, 22.24], [-0.82, 8.62, 22.41], [0.72, 4.72, 22.62], [-3.47, 9.56, 23.19], [3.51, 5.99, 23.43], [-0.57, 10.78, 24.15], [0.82, 6.72, 24.78], [0.14, 4.86, 24.62], [-0.21, 1.16, 24.7], [-2.38, 10.18, 24.73], [2.69, 6.32, 25.01], [1.84, 4.42, 25.17], [-1.64, 8.39, 25.05], [-0.85, 13.01, 25.87], [3.49, 7.52, 7.22], [-0.71, 4.83, 7.91], [0.75, 8.61, 7.91], [-0.25, 14.06, 8.18], [-0.13, 10.31, 8.38], [-2.48, 4.57, 8.77], [2.38, 8.11, 8.52], [-3.49, 6.26, 8.73], [3.1, 9.9, 8.92], [-1.08, 7.14, 9.72], [0.97, 11.04, 9.88], [1.78, 8.34, 10.59], [-1.72, 4.52, 10.7], [2.49, 10.03, 10.89], [-2.56, 6.35, 11.01], [-0.04, 7.9, 11.27], [-0.02, 11.58, 11.38], [-0.88, 2.24, 11.61], [0.7, 13.28, 11.68], [1.53, 10.63, 12.4], [-1.55, 7.0, 12.6], [-0.7, 4.36, 13.31], [0.85, 7.95, 13.35], [-0.0, 13.53, 13.62], [-0.0, 9.74, 13.7], [-2.53, 3.91, 14.01], [2.53, 7.57, 14.09], [-3.39, 5.7, 14.36], [3.23, 9.29, 14.4], [-0.98, 6.65, 15.11], [0.98, 10.45, 15.31], [1.83, 7.81, 16.03], [-1.68, 3.95, 16.06], [2.53, 9.53, 16.34], [-2.53, 5.74, 16.41], [-0.0, 14.81, 16.73], [-0.0, 11.02, 16.8], [-0.85, 1.7, 17.08], [0.7, 12.74, 17.11], [1.55, 10.1, 17.83], [-1.55, 6.45, 18.03], [-0.7, 3.81, 18.74], [-4.22, 7.4, 18.78], [-0.0, 12.98, 19.05], [-0.0, 9.19, 19.13], [2.53, 10.81, 19.44], [-2.53, 7.02, 19.52], [-3.39, 5.15, 19.8], [3.23, 8.74, 19.83], [-0.98, 6.08, 20.55], [1.01, 9.9, 20.75], [-3.18, 7.25, 21.46], [-1.67, 3.4, 21.53], [2.53, 8.96, 21.79], [-2.48, 5.19, 21.87], [0.03, 14.3, 22.08], [-0.0, 10.46, 22.23], [4.21, 8.57, 22.46], [0.73, 12.23, 22.47], [1.58, 9.49, 23.33], [-1.39, 5.92, 23.54], [-0.66, 3.07, 24.15], [-4.2, 7.04, 24.12], [0.15, 12.48, 24.39], [0.29, 8.7, 24.8], [2.56, 10.49, 24.83], [-2.52, 6.8, 24.76], [-3.25, 4.84, 25.01], [3.16, 8.03, 25.62], [-0.73, 4.45, 26.2], [-1.44, 11.73, 46.54], [-2.34, 8.29, 46.41], [-0.73, 6.14, 46.38], [-2.2, 10.06, 46.2], [-0.06, 4.87, 45.25], [-1.5, 7.25, 45.53], [0.88, 9.4, 44.63], [-0.74, 11.82, 45.08], [2.73, 6.78, 44.42], [0.82, 11.25, 45.01], [-0.65, 13.35, 44.49], [-0.38, 8.02, 44.52], [2.68, 8.68, 44.51], [-2.52, 6.52, 44.42], [-1.63, 10.72, 44.27], [-1.24, 3.65, 44.42], [0.31, 1.55, 44.49], [1.32, 5.5, 44.1], [-2.84, 4.68, 44.01], [-4.25, 7.26, 44.05], [-1.08, 2.09, 43.95], [1.15, 5.54, 42.46], [-0.67, 7.97, 42.6], [-2.23, 10.49, 42.5], [-1.24, 2.01, 42.31], [-0.27, 6.16, 41.99], [1.31, 4.05, 41.87], [1.93, 11.76, 42.1], [-2.35, 8.62, 41.99], [2.41, 6.54, 42.08], [-4.47, 7.04, 42.05], [0.77, 9.33, 42.01], [-0.72, 11.5, 41.72], [2.43, 8.41, 41.46], [0.74, 10.88, 41.41], [-0.86, 13.4, 41.44], [-3.44, 7.81, 41.07], [-0.04, 2.89, 41.07], [-1.81, 5.29, 41.05], [0.9, 1.48, 40.15], [-2.65, 6.76, 40.1], [-0.93, 4.08, 39.84], [0.95, 10.94, 39.79], [2.67, 8.26, 39.53], [-0.88, 13.53, 39.49], [1.82, 9.72, 38.58], [0.06, 12.12, 38.56], [3.46, 7.2, 38.57], [0.96, 1.68, 38.21], [-0.73, 4.18, 38.23], [-2.41, 6.68, 38.15], [0.72, 3.56, 37.84], [-0.74, 5.75, 37.75], [4.53, 8.02, 37.63], [-2.34, 8.56, 37.62], [2.39, 6.42, 37.59], [-1.93, 3.29, 37.56], [-1.22, 11.02, 37.57], [0.33, 8.89, 37.56], [1.24, 13.06, 37.33], [2.24, 4.53, 37.11], [0.63, 7.03, 37.08], [-1.1, 9.48, 37.06], [1.12, 12.98, 35.7], [4.46, 7.98, 35.69], [2.84, 10.47, 35.65], [-1.22, 9.4, 35.43], [-0.31, 13.57, 35.2], [1.24, 11.44, 35.19], [1.95, 4.27, 35.2], [2.69, 8.59, 35.17], [-2.71, 6.45, 35.14], [0.56, 6.99, 35.13], [0.76, 1.81, 35.01], [-0.71, 4.0, 34.92], [-2.64, 8.33, 34.61], [0.74, 3.38, 34.54], [-0.94, 5.88, 34.55], [1.63, 7.81, 34.19], [-0.04, 10.34, 34.2], [3.26, 5.29, 34.18], [0.9, 8.93, 33.28], [2.42, 6.76, 33.23], [-0.93, 11.52, 32.97], [0.95, 3.49, 32.92], [-2.4, 8.26, 32.66], [-0.88, 6.08, 32.61], [-3.25, 9.72, 31.71], [0.06, 4.68, 31.69], [-1.61, 7.2, 31.69], [0.98, 9.1, 31.29], [-0.72, 11.63, 31.36], [2.67, 6.72, 31.29], [0.73, 11.01, 30.99], [-0.75, 13.19, 30.86], [-0.56, 8.02, 30.79], [2.8, 8.58, 30.77], [-2.68, 6.4, 30.72], [-1.92, 10.75, 30.7], [-1.2, 3.6, 30.64], [0.35, 1.47, 30.67], [1.28, 5.65, 30.46], [-2.85, 4.51, 30.23], [-4.46, 7.04, 30.31], [-1.08, 2.05, 30.14], [1.15, 5.56, 28.83], [-0.68, 7.96, 28.86], [-2.22, 10.47, 28.81], [-1.2, 2.0, 28.5], [-0.31, 6.13, 28.41], [1.25, 3.99, 28.39], [1.89, 11.58, 28.3], [-2.48, 8.59, 28.45], [2.4, 6.38, 28.12], [-4.68, 7.04, 28.36], [0.89, 9.06, 28.57], [-0.64, 11.14, 27.9], [2.55, 8.3, 27.56], [0.84, 10.46, 27.73], [-0.83, 13.09, 27.79], [-3.57, 7.86, 27.48], [-0.01, 3.01, 27.3], [-1.83, 5.25, 27.52], [0.87, 1.5, 26.43], [-2.77, 6.71, 26.67], [1.25, 9.89, 26.23]], "relaxed_positions_A": [[-1.58, 7.52, 7.22], [-0.71, 12.28, 7.91], [0.75, 1.16, 7.91], [-0.25, 6.61, 8.18], [-0.13, 2.86, 8.38], [2.59, 4.57, 8.77], [-2.69, 8.11, 8.52], [1.58, 6.26, 8.73], [-1.97, 9.9, 8.92], [3.99, 7.14, 9.72], [0.97, 3.59, 9.88], [-3.29, 8.34, 10.59], [-1.72, 11.97, 10.7], [-2.57, 10.03, 10.89], [2.51, 6.35, 11.01], [-0.04, 0.45, 11.27], [-0.02, 4.13, 11.38], [-0.88, 9.69, 11.61], [0.7, 5.84, 11.68], [1.53, 3.18, 12.4], [3.52, 7.0, 12.6], [-0.7, 11.81, 13.31], [-4.22, 7.95, 13.35], [0.0, 6.08, 13.62], [0.0, 2.29, 13.7], [2.53, 3.91, 14.01], [-2.53, 7.57, 14.09], [1.68, 5.7, 14.36], [-1.83, 9.29, 14.4], [4.09, 6.65, 15.11], [0.98, 3.0, 15.31], [-3.23, 7.81, 16.03], [-1.68, 11.4, 16.06], [-2.53, 9.53, 16.34], [2.53, 5.74, 16.41], [0.0, 7.36, 16.73], [0.0, 3.57, 16.8], [-0.85, 9.15, 17.08], [0.7, 5.29, 17.11], [1.55, 2.65, 17.83], [3.52, 6.45, 18.03], [-0.7, 11.26, 18.74], [0.85, 7.4, 18.78], [0.0, 5.53, 19.05], [0.0, 1.74, 19.13], [-2.53, 10.81, 19.44], [2.53, 7.02, 19.52], [1.68, 5.15, 19.8], [-1.83, 8.74, 19.83], [4.08, 6.11, 20.53], [0.99, 2.45, 20.72], [1.8, 7.26, 21.5], [-1.66, 10.88, 21.49], [-2.51, 8.99, 21.73], [2.52, 5.2, 21.85], [-0.04, 6.8, 22.18], [0.02, 3.0, 22.25], [-0.82, 8.62, 22.41], [0.73, 4.72, 22.63], [-3.47, 9.57, 23.2], [3.51, 5.99, 23.44], [-0.58, 10.78, 24.14], [0.82, 6.72, 24.78], [0.15, 4.86, 24.63], [-0.21, 1.16, 24.7], [-2.39, 10.18, 24.75], [2.69, 6.32, 25.02], [1.84, 4.43, 25.18], [-1.63, 8.39, 25.06], [-0.86, 13.01, 25.87], [3.49, 7.52, 7.22], [-0.71, 4.83, 7.91], [0.75, 8.61, 7.91], [-0.25, 14.06, 8.18], [-0.13, 10.31, 8.38], [-2.48, 4.57, 8.77], [2.38, 8.11, 8.52], [-3.49, 6.26, 8.73], [3.1, 9.9, 8.92], [-1.08, 7.14, 9.72], [0.97, 11.04, 9.88], [1.78, 8.34, 10.59], [-1.72, 4.52, 10.7], [2.49, 10.03, 10.89], [-2.56, 6.35, 11.01], [-0.04, 7.9, 11.27], [-0.02, 11.58, 11.38], [-0.88, 2.24, 11.61], [0.7, 13.28, 11.68], [1.53, 10.63, 12.4], [-1.55, 7.0, 12.6], [-0.7, 4.36, 13.31], [0.85, 7.95, 13.35], [0.0, 13.53, 13.62], [0.0, 9.74, 13.7], [-2.53, 3.91, 14.01], [2.53, 7.57, 14.09], [-3.39, 5.7, 14.36], [3.23, 9.29, 14.4], [-0.98, 6.65, 15.11], [0.98, 10.45, 15.31], [1.83, 7.81, 16.03], [-1.68, 3.95, 16.06], [2.53, 9.53, 16.34], [-2.53, 5.74, 16.41], [0.0, 14.81, 16.73], [0.0, 11.02, 16.8], [-0.85, 1.7, 17.08], [0.7, 12.74, 17.11], [1.55, 10.1, 17.83], [-1.55, 6.45, 18.03], [-0.7, 3.81, 18.74], [-4.22, 7.4, 18.78], [0.0, 12.98, 19.05], [0.0, 9.19, 19.13], [2.53, 10.81, 19.44], [-2.53, 7.02, 19.52], [-3.39, 5.15, 19.8], [3.23, 8.74, 19.83], [-0.98, 6.08, 20.55], [1.01, 9.9, 20.76], [-3.18, 7.25, 21.46], [-1.67, 3.4, 21.53], [2.53, 8.97, 21.79], [-2.48, 5.19, 21.88], [0.03, 14.3, 22.08], [-0.01, 10.47, 22.24], [4.21, 8.58, 22.47], [0.72, 12.23, 22.47], [1.59, 9.49, 23.34], [-1.4, 5.93, 23.54], [-0.65, 3.07, 24.14], [-4.21, 7.04, 24.12], [0.15, 12.48, 24.39], [0.29, 8.71, 24.81], [2.57, 10.51, 24.84], [-2.52, 6.8, 24.76], [-3.25, 4.85, 25.01], [3.16, 8.02, 25.63], [-0.75, 4.42, 26.19], [-1.44, 11.73, 46.54], [-2.33, 8.29, 46.41], [-0.73, 6.14, 46.39], [-2.19, 10.06, 46.2], [-0.05, 4.87, 45.26], [-1.49, 7.25, 45.53], [0.88, 9.4, 44.64], [-0.73, 11.82, 45.09], [2.73, 6.78, 44.42], [0.82, 11.25, 45.01], [-0.65, 13.35, 44.49], [-0.38, 8.02, 44.53], [2.68, 8.68, 44.52], [-2.51, 6.52, 44.43], [-1.63, 10.72, 44.27], [-1.23, 3.65, 44.42], [0.31, 1.55, 44.49], [1.32, 5.5, 44.1], [-2.84, 4.68, 44.01], [-4.24, 7.26, 44.05], [-1.08, 2.09, 43.95], [1.15, 5.54, 42.46], [-0.67, 7.97, 42.6], [-2.22, 10.49, 42.5], [-1.24, 2.01, 42.31], [-0.27, 6.16, 42.0], [1.31, 4.05, 41.87], [1.93, 11.76, 42.1], [-2.35, 8.62, 41.99], [2.41, 6.54, 42.08], [-4.47, 7.04, 42.06], [0.77, 9.33, 42.01], [-0.71, 11.51, 41.72], [2.43, 8.41, 41.46], [0.74, 10.88, 41.42], [-0.86, 13.4, 41.45], [-3.44, 7.81, 41.07], [-0.04, 2.89, 41.08], [-1.8, 5.29, 41.06], [0.9, 1.48, 40.15], [-2.65, 6.76, 40.11], [-0.93, 4.08, 39.84], [0.95, 10.94, 39.8], [2.67, 8.26, 39.53], [-0.88, 13.53, 39.49], [1.82, 9.72, 38.59], [0.06, 12.12, 38.56], [3.46, 7.2, 38.57], [0.96, 1.68, 38.22], [-0.73, 4.18, 38.23], [-2.41, 6.68, 38.15], [0.72, 3.56, 37.85], [-0.74, 5.75, 37.75], [4.53, 8.02, 37.64], [-2.34, 8.56, 37.62], [2.39, 6.42, 37.59], [-1.93, 3.3, 37.56], [-1.22, 11.02, 37.57], [0.34, 8.89, 37.57], [1.24, 13.06, 37.34], [2.24, 4.54, 37.11], [0.63, 7.03, 37.08], [-1.1, 9.48, 37.06], [1.12, 12.98, 35.71], [4.46, 7.98, 35.69], [2.85, 10.47, 35.66], [-1.22, 9.4, 35.43], [-0.31, 13.57, 35.2], [1.24, 11.44, 35.19], [1.95, 4.27, 35.21], [2.7, 8.59, 35.18], [-2.71, 6.45, 35.15], [0.56, 6.99, 35.13], [0.76, 1.81, 35.02], [-0.7, 4.0, 34.92], [-2.64, 8.33, 34.61], [0.75, 3.38, 34.54], [-0.94, 5.88, 34.55], [1.63, 7.81, 34.2], [-0.04, 10.34, 34.2], [3.27, 5.29, 34.18], [0.9, 8.93, 33.28], [2.42, 6.76, 33.23], [-0.93, 11.53, 32.97], [0.95, 3.49, 32.92], [-2.4, 8.26, 32.66], [-0.88, 6.08, 32.62], [-3.25, 9.72, 31.71], [0.06, 4.68, 31.69], [-1.61, 7.2, 31.7], [0.98, 9.1, 31.29], [-0.72, 11.63, 31.36], [2.67, 6.72, 31.29], [0.73, 11.01, 30.99], [-0.75, 13.18, 30.85], [-0.56, 8.02, 30.79], [2.79, 8.58, 30.78], [-2.68, 6.4, 30.71], [-1.93, 10.75, 30.7], [-1.2, 3.6, 30.64], [0.35, 1.47, 30.67], [1.28, 5.65, 30.46], [-2.85, 4.51, 30.24], [-4.45, 7.05, 30.31], [-1.08, 2.05, 30.14], [1.15, 5.55, 28.84], [-0.68, 7.95, 28.86], [-2.22, 10.47, 28.81], [-1.2, 1.99, 28.51], [-0.31, 6.13, 28.39], [1.25, 3.99, 28.39], [1.89, 11.59, 28.3], [-2.48, 8.59, 28.46], [2.4, 6.37, 28.12], [-4.67, 7.03, 28.36], [0.9, 9.05, 28.56], [-0.64, 11.14, 27.9], [2.56, 8.29, 27.56], [0.84, 10.46, 27.73], [-0.82, 13.08, 27.81], [-3.57, 7.86, 27.48], [-0.02, 3.01, 27.31], [-1.84, 5.25, 27.51], [0.87, 1.5, 26.43], [-2.76, 6.71, 26.67], [1.25, 9.91, 26.23]], "largest_force_eV_per_A": 0.029}, "notes_on_the_results": {"warnings": ["ZnTiO₃'s bare levels, and so the dipole, are those of its partly filled plane, and may be far from a real surface's. So may the line-up, where the crystals hardly bond.", "The crystals have begun to react or mix, and the values include that. These atoms have lost at least half of their shortest bonds to their own crystal, and are bonded to the other: 1 O of ZnTiO₃ (from Ti to Zn).", "Alone, the slab of Zn₂SiO₄ has rearranged, moving an atom of O by 1.4 Å, much as in the joined cell. Its bare levels are that slab's, and the work is measured against it."]}, "run_times": ["structure search with the learned potential PET-MAD and D3 (266 atoms): 852 s on 16 vCPUs (Intel Xeon).", "r²SCAN+rVV10 potentials and edges of a bulk crystal in our DFT code, 2 runs (10 to 42 atoms): 10 to 16 s each on 16 vCPUs (AMD EPYC, Intel Xeon).", "HSE06 band edges of a bulk crystal in our DFT code (10 atoms): 10 s on 16 vCPUs (AMD EPYC).", "HSE06 band edges of a bulk crystal in our DFT code (42 atoms): 19 s on 60 vCPUs (AMD EPYC).", "r²SCAN+rVV10 relaxation of a slab in our DFT code, 3 runs (126 to 266 atoms): 71 to 342 s each on 16 vCPUs (AMD EPYC).", "r²SCAN+rVV10 single point of a slab in our DFT code (266 atoms): 326 s on 60 vCPUs (Intel Xeon).", "r²SCAN+rVV10 single point of a slab in our DFT code, 2 runs (126 to 140 atoms): 109 to 303 s each on 16 vCPUs (AMD EPYC, Intel Xeon)."]}